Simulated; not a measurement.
{"formula": "Sr2As2S5", "space_group": "Pca2_1", "property": "relaxed structure and formation energy", "method": {"name": "r²SCAN", "program": "dft", "known_error": "On compounds other than oxides and halides in our tests, it missed measured formation enthalpies by 0.06 eV per atom and volumes by 1.6% on average. Its competing phases and elements may have used any of our builds. Put on one zero, their energies agreed within 0.13 meV per atom in nine of ten, but about one magnetic run in fifty ended in another state."}, "notes": ["A learned potential took the relaxation's first steps, and DFT finished it. No distortion of lower symmetry was looked for, except any that an order of spins or orbitals brings, so the crystal may be unstable against one.", "The hull is built from a list of measured and predicted phases of these elements, in the same method. Most of those were relaxed by a learned potential and then loosely by DFT, which in a few left the potential's cell as it was.", "A label such as Sr1 counts that element's sites, in the structure's order.", "Our list of phases has no other structure of this formula, so none was compared.", "The gap in r²SCAN is typically 20 to 30% too narrow, by our tests."], "structure": {"cell": {"a": 17.087, "b": 8.996, "c": 11.621}, "sites": [["Sr", "4a", 0.0715, 0.0009, 0], ["Sr", "4a", 0.0789, 0.5026, 0.011], ["Sr", "4a", 0.1762, 0.4969, 0.3403], ["Sr", "4a", 0.1791, 0.9807, 0.3508], ["As", "4a", 0.0043, 0.7191, 0.2725], ["As", "4a", 0.1267, 0.1355, 0.6564], ["As", "4a", 0.1292, 0.7619, 0.7003], ["As", "4a", 0.2415, 0.266, 0.0781], ["S", "4a", 0.0002, 0.4735, 0.2668], ["S", "4a", 0.038, 0.9464, 0.7334], ["S", "4a", 0.0483, 0.7496, 0.4529], ["S", "4a", 0.0726, 0.1985, 0.4874], ["S", "4a", 0.1164, 0.7608, 0.1765], ["S", "4a", 0.133, 0.2266, 0.177], ["S", "4a", 0.1838, 0.7486, 0.8754], ["S", "4a", 0.1969, 0.2373, 0.8963], ["S", "4a", 0.2129, 0.9378, 0.6138], ["S", "4a", 0.2443, 0.508, 0.5896]], "relaxed_in": "r²SCAN", "before_relaxation": {"source": "a guess, made by putting other elements into another crystal's structure, and relaxing or resizing it with learned potentials", "space_group": "Pca2_1", "cell": {"a": 16.949, "b": 9.03, "c": 11.613}, "sites": [["Sr", "4a", 0.0726, 0.0032, 0], ["Sr", "4a", 0.0783, 0.5075, 0.0099], ["Sr", "4a", 0.1774, 0.5, 0.3377], ["Sr", "4a", 0.1781, 0.9818, 0.349], ["As", "4a", 0.0026, 0.7157, 0.2718], ["As", "4a", 0.1267, 0.132, 0.6536], ["As", "4a", 0.1285, 0.7605, 0.6991], ["As", "4a", 0.2427, 0.2696, 0.0756], ["S", "4a", 0.0006, 0.4707, 0.2655], ["S", "4a", 0.0373, 0.945, 0.7329], ["S", "4a", 0.0473, 0.7469, 0.4522], ["S", "4a", 0.0709, 0.1968, 0.4856], ["S", "4a", 0.1152, 0.7617, 0.1762], ["S", "4a", 0.1344, 0.227, 0.176], ["S", "4a", 0.1847, 0.7483, 0.8734], ["S", "4a", 0.1961, 0.2407, 0.8949], ["S", "4a", 0.213, 0.9341, 0.6112], ["S", "4a", 0.2443, 0.5115, 0.5893]]}}, "values": {"formation_energy_eV_per_atom": -1.214, "energy_above_hull_meV_per_atom": 0, "cohesive_energy_eV_per_atom": 3.89, "band_gap_eV": 1.56, "gap_is_direct": true, "least_direct_gap_eV": 1.56, "density_g_per_cm3": 3.61, "volume_Å3_per_atom": 24.81, "magnetic_order": "none", "dimensions_of_bonding": 3, "is_polar": true, "nearest_neighbours_Å": {"As–S": 2.2, "Sr–S": 3.03}, "neighbours": {"Sr1 and Sr4": "8 S at 3.03 to 3.34 Å [more S from 3.95 Å]", "Sr2 and Sr3": "9 S at 3.08 to 3.74 Å", "As1": "3 S (1 at 2.21, 1 at 2.24 and 1 at 2.25 Å) [AsS₃ trigonal pyramid]", "As2": "3 S (1 at 2.24, 1 at 2.36 and 1 at 2.45 Å) and 1 As at 2.70 Å", "As3": "3 S (1 at 2.24, 1 at 2.31 and 1 at 2.36 Å) [AsS₃ trigonal pyramid]", "As4": "3 S (1 at 2.20, 1 at 2.21 and 1 at 2.26 Å) and 1 As at 2.70 Å", "S1 and S10": "1 As at 2.20 to 2.21 Å and 3 Sr at 3.12 to 3.27 Å", "S2 and S9": "2 As at 2.31 to 2.45 Å (91 to 92° apart) and 2 Sr at 3.13 to 3.34 Å", "S3, S5, S6, S7 and S8": "1 As at 2.21 to 2.26 Å and 4 Sr at 3.03 to 3.41 Å", "S4": "1 As at 2.24 Å and 4 Sr (2 at 3.05 to 3.11 and 2 at 3.64 to 3.74 Å)"}, "shortest_distances_of_other_pairs_Å": {"Sr–As": 3.59}, "lowest_mixture_of_other_formulas": [{"formula": "Sr3As4S9", "space_group": "Pna2_1", "share_of_atoms": 0.741, "formation_energy_eV_per_atom": -1.046, "structure_is_by_analogy": true}, {"formula": "Sr9As4S15", "space_group": "R3m", "share_of_atoms": 0.259, "formation_energy_eV_per_atom": -1.664, "structure_is_by_analogy": true}], "energy_above_that_mixture_meV_per_atom": -8}, "notes_on_the_results": {"notes": ["Its formula gives only the ratio of its atoms. Judged by their distances, some form As2S4 groups.", "Through their 8 S, Sr1 and Sr4 each share faces with 2 Sr, edges with 3 Sr and 3 As, and corners with 8 Sr and 4 As. Through their 9 S, Sr2 and Sr3 each share faces with 5 Sr and 1 As, edges with 2 As, and corners with 8 Sr and 2 As. Through their 3 S, As1 and As4 each share a face with 1 Sr, edges with 3 Sr, and corners with 2 Sr. Through their 3 S, As2 and As3 each share edges with 2 Sr and 1 As, and corners with 4 Sr.", "The formation energy is relative to fcc Sr (ferromagnetic in r²SCAN, unlike the real metal; the moments lower that metal by about 8 meV per Sr atom), black As (not its usual form) and orthorhombic S₈.", "The relaxed crystal is itself among the listed phases, one built by analogy with a form of Ba₂As₂S₅.", "No moments survive from a start with parallel spins.", "The band gap is direct, at a point near k = (0, 0.5, 0.47). Here k is in the reciprocal axes of the conventional cell."]}, "run_times": {"relaxation_and_ground_state": ["The learned potential PET-MAD, first guess at the structure, which DFT may not use (72 atoms): 17 s on 4 vCPUs (AMD EPYC).", "r²SCAN single point, 2 runs (72 atoms): 25 s (8 k-points, spin-polarised) and 38 s (36 k-points) on 16 vCPUs (AMD EPYC).", "r²SCAN relaxation (72 atoms, 8 k-points, 9 steps): 40 s on 16 vCPUs (AMD EPYC).", "r²SCAN single point with band energies, 3 runs (72 atoms, 8 k-points): from 78 s (bands at 29 k-points) to 89 s (bands at 34 k-points) on 16 vCPUs (AMD EPYC), summing to 4.1 min.", "Together these used 94 vCPU-minutes."]}}